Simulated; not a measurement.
{"formula": "TlRa2LaCu2O7", "space_group": "Pmm2", "property": "magnetic ground state among collinear orders", "method": {"name": "r²SCAN", "program": "dft", "known_error": "On insulators without a U in our tests, it told rightly whether a magnet has a net moment or is an antiferromagnet in 124 of 135, missed measured ordered moments by 0.4 μB on average, and gave an order to 9 of 22 that really have none."}, "notes": ["The moments are spins alone, and a site's is that within a sphere whose radius is about 0.4 of its atom's shortest bond.", "The values with spin–orbit coupling rest on a further run, with no atom moved and the spins started along c. All the others leave it out.", "Nearly all the compounds of Ra from which the hull is built are copies of like elements' compounds, so a missing competing phase is likelier than usual."], "caution": "Some of these results are doubtful; see the notes after them.", "values": {"magnetic_order": "antiferromagnetic", "kind_of_order_is_decided_in_this_method": true, "net_moment_μB_per_formula_unit": 0.0, "site_moments_μB": {"Cu": [0.49, -0.49]}, "with_spin_orbit": {"sizes_of_spin_moments_μB": {"Cu": 0.48}}, "without_it_on_the_same_k_points": {"sizes_of_spin_moments_μB": {"Cu": 0.49}}, "list_of_orders": [{"order": "the ground state's order (spins opposed in all of the Cu–Cu pairs at 3.45 Å, all at 3.92 Å, all at 3.95 Å and all at 9.67 Å)", "energy_meV_per_magnetic_atom": -46}, {"order": "spins opposed in all of the Cu–Cu pairs at 3.45 Å, all at 3.92 Å, all at 3.95 Å and none at 9.67 Å", "energy_meV_per_magnetic_atom": -46}, {"order": "spins opposed in none of the Cu–Cu pairs at 3.45 Å, all at 3.92 Å, all at 3.95 Å and none at 9.67 Å", "energy_meV_per_magnetic_atom": -43}, {"order": "spins opposed in none of the Cu–Cu pairs at 3.45 Å, all at 3.92 Å, all at 3.95 Å and all at 9.67 Å", "energy_meV_per_magnetic_atom": -43}, {"order": "parallel spins (0.1 μB on Cu)", "energy_meV_per_magnetic_atom": 0}]}, "structure": {"cell": {"a": 3.928, "b": 13.079, "c": 3.96}, "sites": [["Tl", "1a", 0, 0, 0], ["Ra", "2h", 0.5, 0.2034, 0.4374], ["La", "1d", 0.5, 0.5, 0.4383], ["Cu", "2g", 0, 0.3683, 0.9377], ["O", "1c", 0.5, 0, 0.3103], ["O", "2g", 0, 0.1596, 0.9206], ["O", "2g", 0, 0.3798, 0.4377], ["O", "2h", 0.5, 0.3805, 0.9389]], "relaxed_in": "r²SCAN", "starting_structure": "a guess, made by putting other elements into another crystal's structure, with its cell estimated from like compounds, by learned potentials and a fit to DFT's volumes"}, "ground_state": {"method": "r²SCAN", "program": "dft", "energy_above_hull_meV_per_atom": 0}, "notes_on_the_results": {"notes": ["By their coarse meshes of k-points, the list's energies can be several meV off.", "Spins are opposed in all of the Cu–Cu pairs at 3.44 Å and in all at 3.93 Å. The pairs that O bridges at over 140° are Cu–O–Cu at 3.93 Å (171°) and 3.96 Å (171°), all opposed.", "This is the lowest state found from 19 collinear starts. The list's distances and energies, per Cu, are from rougher runs with fewer k-points, on the structure relaxed from parallel spins. With the two compared states relaxed and with the full k-points, this state lies 52 meV per Cu below the state without moments. In the list, the states at −43 and 0 are metals.", "The ground state's band edges weren't searched for again with spin–orbit coupling, so its gap with that may be too wide.", "Without a U, the gap in r²SCAN of a compound with moments on an open d shell can be several times too narrow."]}}